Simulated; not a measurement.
{"formula": "La3Y2Ge3", "space_group": "P6_3/mcm", "property": "orbital make-up of the electronic states", "method": {"name": "r²SCAN, with Löwdin's projections of the states", "program": "our DFT code", "known_error": "In our tests on 61 crystals, our DFT code and VASP agreed within 0.05 eV on a centre and 1 point on a share nine times in ten, but another choice of orbitals often changes a share by 10 to 60% of itself, and typically moves a centre by 0.1 eV, or by 0.3 for an early metal's d and 0.7 for a metal's p."}, "notes": ["Our DFT code projects the states on free atoms' orbitals, made orthogonal by Löwdin's method, and our own script averages over energy, so counts and shares are approximate.", "A shell's centre is the mean energy of the middle 80% of its filled states, over all its element's atoms, and its marks are the means around their 10% and 90% points. Its count includes its share of the bonds, so a formally empty shell has one too.", "Energies are from the Fermi level, and states are counted down to −12 eV, or −17 for La 5d, Y 4d, Ge 4s and Ge 4p. A shell may have gaps between its marks, so its centre is a mean and needn't be a level. Weight in a distant band can pull a mark far out, and the centre too.", "Densities of states are of both spins, and are converged to about 5%, except beside narrow peaks and in dips. Those at the Fermi level are averaged over about 0.1 eV, so beside a steep edge they take in its tail.", "The rest of the states lies in shells that aren't named, such as most elements' outer s, or in no orbital, as between the atoms. Most metals' empty p shells aren't projected on, so their neighbours' counts and shares take in part of that weight.", "The d shells of La and Y are wide enough to take in part of the neighbours' states, so their weight in the filled states and at the Fermi level can be too high.", "The f shell of La is empty in the free atom, so its count is mixed in from other states, and its weight in the filled states and at the Fermi level depends much on the projection."], "caution": "The crystal's structure or ground state is in some doubt; see the notes after the results.", "structure": {"cell": {"a": 8.897, "c": 6.621}, "sites": [["La", "6g", 0.2583, 0, 0.25], ["Y", "4d", "1/3", "2/3", 0], ["Ge", "6g", 0.6087, 0, 0.25]], "relaxed_in": "r²SCAN", "starting_structure": "a guess, made by putting other elements into a known structure and scaling its cell"}, "values": {"filled_shells": {"La 5d": {"electrons_per_atom": 2.1, "centre_eV": -1.7, "lower_mark_eV": -5.7, "upper_mark_eV": -0.3}, "La 4f": {"electrons_per_atom": 0.1, "centre_eV": -1.4, "lower_mark_eV": -3.8, "upper_mark_eV": -0.4}, "Y 4d": {"electrons_per_atom": 1.9, "centre_eV": -1.82, "lower_mark_eV": -6.0, "upper_mark_eV": -0.2}, "Ge 4s": {"electrons_per_atom": 1.4, "centre_eV": -8.03, "lower_mark_eV": -8.5, "upper_mark_eV": -7.0}, "Ge 4p": {"electrons_per_atom": 3.1, "centre_eV": -1.89, "lower_mark_eV": -3.1, "upper_mark_eV": -0.9}}, "states_at_the_fermi_level_per_eV_per_atom": 0.6, "mean_states_per_eV_per_atom_in_ranges_from_the_fermi_level": {"−1.5 to 0 eV": 0.78, "−0.3 to 0 eV": 0.52, "0 to 0.3 eV": 0.71, "0 to 1.5 eV": 0.96}, "shares_at_the_fermi_level_percent": {"La 5d": 48, "Y 4d": 34, "Ge 4p": 7, "La 4f": 3, "the rest": 8}, "states_at_the_fermi_level_per_eV_per_atom_of_its_element": {"La 5d": 0.77, "La 4f": 0.056, "Y 4d": 0.81, "Ge 4s": 0.008, "Ge 4p": 0.11}}, "ground_state": {"method": "r²SCAN", "program": "our DFT code", "energy_above_hull_meV_per_atom": 50, "magnetic_order": "ferromagnetic", "kind_of_order_is_decided_in_this_method": false}, "notes_on_the_results": {"notes": ["Within 1.5 eV of the Fermi level the density of states, per eV and atom and averaged over about 0.1 eV, is highest (1.44) at −1.30 eV. It stays above half of that from −2.38 to −0.88 eV, which reaches beyond those 1.5 eV. Within 1.5 eV of the Fermi level it is lowest (0.38) at −0.55 eV.", "The remaining notes are on the crystal's structure and ground state.", "The magnetic order is undecided, since the lowest states are too close to rank with confidence. DFT often gives a metal weak moments that the real one lacks, so this one's may not be real."]}, "run_times": {"this_property": ["Our DFT code, r²SCAN single point with density of states (16 atoms, 150 k-points, 810-point k-mesh for the density of states, spin-polarised): 78 s on 16 vCPUs (AMD EPYC)."]}}